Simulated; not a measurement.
{"material": "Fm-3m Ir₂P(111) on P6₃/mmc WSe₂(0001)", "family": "metals on semiconductors and insulators", "design": {"substrate": "WSe2", "film": "Ir2P", "fit": 1}, "method": "One abrupt interface between two stoichiometric slabs in vacuum, at 0 K, with the film strained to the substrate. Indices are on the axes of each space group's standard setting. Each crystal was relaxed beforehand in r²SCAN+rVV10 in VASP. The learned potential PET-MAD ranked its faces and endings, and with D3 chose the arrangement, and but for magnetic metals and some other magnets set the film's thinning and inner displacements and each slab's far face, which DFT holds as they are. r²SCAN+rVV10 in our DFT code (PAW, 480 eV, dipole correction) relaxed up to 6 Å on each side of the interface, and the same atoms of each slab alone, for up to three pairs of endings. The values are those of the pair with the highest work of separation less the cost of its two cuts, which is the potential's less what the bare slabs gain in DFT. Band edges are those of the unstrained bulk crystals in HSE06, plus any spin–orbit shift from r²SCAN in VASP, lined up by the atoms' potentials in each slab's middle, and followed to the interface along any field there.", "check_against_measurements": {"summary": "The barriers were compared with published measurements on 249 pairs, whatever face was measured and with a pair's two barriers related by its measured gap, and were 0.45 eV off for electrons and 0.53 for holes (root mean square), with the largest misses on wide gaps. Their differences between two substrates under one metal beat predicting none, though for electrons only narrowly without the gaps of over 5 eV, but those between two metals on one substrate didn't: they were 0.44 eV off against 0.38, though 70% of those measured at 0.2 eV or more had the right sign. The works were compared with those of 62 pairs, mostly from liquid drops on ceramics or glass and then raised by 28% (the median by which the solid metals' calculated surface energies exceed their liquids' measured surface tensions), and were 0.76 J/m² too high on average, most of all on nitrides, SiC and diamond, and their differences were worse than predicting none (1.04 against 0.54 J/m²). The dipole is unchecked. Where two metals' barriers were calculated to differ by 0.65 eV or more, the measured difference was typically a third of that, so a ranking of metals is the calculation's, and may not hold in real contacts. The 25 electron barriers that were calculated at 0.6 eV or less, with 1.5 eV or more for holes, were 0.5 eV too low on average. About a fifth of the library was added after this comparison: most of its magnets, ordered alloys and semimetals, every crystal of over 24 atoms, and those with Pr, Nd or a noble gas. Eleven electron barriers with those metals, seven of them Cr's, were then 0.77 eV off, or 0.43 without Cr on BN, which was 2.2 eV too low. Three more were stopped unfinished.", "properties": {"electron barrier": {"bar": "missed, with an error in a change of substrate of 0.63 eV, against a bar of 0.40 and 1.31 for predicting no change", "least_change_taken_as_resolved": "0.65 eV"}, "hole barrier": {"bar": "missed, with an error in a change of substrate of 0.80 eV, against a bar of 0.40 and 1.71 for predicting no change", "least_change_taken_as_resolved": "0.8 eV"}}, "failed": {"a barrier's change between two metals on one substrate": "an error of 0.44 eV, against a bar of 0.40 and 0.38 for predicting no change", "work of separation": "an error in a change of 1.04 J/m², against a bar of 0.45 and 0.54 for predicting no change"}}, "known_limit": "Against measurements of liquid metals on crystals with a gap, this method's works of separation did worse than predicting no change. They are those of ideal, clean faces, and can be many times the measured ones, above all on diamond, SiC and nitrides.", "warnings": ["Nothing tests how far the two crystals would react in time, or whether this interface could be grown. Other faces, endings or oxygen contents can give very different values."], "substrate": {"formula": "WSe2", "space_group": "P6_3/mmc", "lattice_lengths_A": [3.299, 3.299, 13.083], "face": "(0001)", "cells_in_the_ending": 1, "outer_planes_before_relaxing": "Se, W at 1.7 Å", "on_the_relaxed_bare_face": "each element's outermost atom lies at a depth of 0.0 Å for Se and 1.7 Å for W", "hse06_gap_eV": 1.42, "r2scan_rvv10_gap_without_spin_orbit_coupling_eV": 1.12, "spin_orbit_coupling_included": true, "bare_ionisation_energy_eV": 5.12, "bare_electron_affinity_eV": 3.7}, "film": {"formula": "Ir2P", "space_group": "Fm-3m", "lattice_lengths_A": [5.531, 5.531, 5.531], "face": "(111)", "cells_in_the_ending": 1, "outer_planes_before_relaxing": "Ir, P at 0.8 Å, Ir at 1.6 Å", "on_the_relaxed_bare_face": "each element's outermost atom lies at a depth of 0.0 Å for Ir and 0.8 Å for P", "note": "The lattice lengths are the unstrained crystal's, and the bare levels the strained film's.", "bare_work_function_eV": 4.97}, "fit": "3 cells of Ir₂P(111) on 4 of WSe₂(0001), with [11-2] along [11-20], in 37.7 Å² and 84 atoms; the film is strained by −2.6% and −2.6% in the plane and +4.1% along its normal", "values": {"electron_barrier_eV": 0.69, "hole_barrier_eV": 0.72, "work_of_separation_J_per_m2": 0.96, "shortest_distance_across_A": 2.61, "interface_dipole_eV": 0.57}, "standard_errors": {}, "definitions": {"electron_barrier_eV": "The substrate's conduction edge less the Fermi level.", "hole_barrier_eV": "The Fermi level less the substrate's valence edge.", "work_of_separation_J_per_m2": "The energy to part the interface into two relaxed slabs, with the film still strained.", "shortest_distance_across_A": "The shortest distance between an atom of the substrate and one of the film.", "interface_dipole_eV": "How far joining raises the film's levels against the substrate's, from where a common vacuum level puts them."}, "search": ["the learned potential PET-MAD, with D3's dispersion, relaxed 32 placings, and has a work of separation of 1.11 J/m² for this one", "WSe₂ ends, before relaxing and in one cell of its face, in Se, W at 1.7 Å", "Ir₂P ends, before relaxing and in one cell of its face, in Ir, P at 0.8 Å, Ir at 1.6 Å"], "other_endings": [], "bonding": "shortest distance across 2.61 Å (Ir–Se, the film's atom first); contacts within 1.17 times their covalent radii and 0.7 Å of both atoms' shortest: Ir–Se 8.0 per nm² at 2.61 Å", "structure": {"cell_A": [[6.599, 0.0, 0.0], [-3.299, 5.715, 0.0], [0.0, 0.0, 50.4]], "symbols": "Se W Se Se W Se Se W Se Se W Se Se W Se Se W Se Se W Se Se W Se Se W Se Se W Se Se W Se Se W Se Se W Se Se W Se Se W Se Se W Se Ir P Ir Ir P Ir Ir P Ir Ir P Ir Ir P Ir Ir P Ir Ir P Ir Ir P Ir Ir P Ir Ir P Ir Ir P Ir Ir P Ir", "substrate_atoms": 48, "positions_from_the_learned_potential_A": [[1.66, 0.95, 6.62], [0.0, 1.9, 8.29], [1.65, 0.95, 9.95], [-0.0, 1.9, 13.26], [1.65, 0.95, 14.93], [-0.0, 1.9, 16.6], [1.65, 0.95, 19.81], [-0.0, 1.9, 21.47], [1.65, 0.95, 23.14], [-0.01, 1.84, 26.44], [1.64, 0.92, 28.13], [-0.04, 1.81, 29.79], [0.01, 3.8, 6.62], [-1.65, 4.76, 8.29], [0.0, 3.8, 9.95], [-1.65, 4.76, 13.26], [-0.0, 3.81, 14.93], [-1.65, 4.76, 16.6], [-0.0, 3.81, 19.81], [-1.65, 4.76, 21.47], [-0.0, 3.81, 23.14], [-1.64, 4.73, 26.44], [-0.01, 3.74, 28.1], [-1.6, 4.72, 29.79], [4.96, 0.95, 6.62], [3.3, 1.9, 8.29], [4.95, 0.95, 9.95], [3.3, 1.9, 13.26], [4.95, 0.95, 14.93], [3.3, 1.9, 16.6], [4.95, 0.95, 19.81], [3.3, 1.9, 21.47], [4.95, 0.95, 23.14], [3.27, 1.88, 26.44], [4.92, 0.93, 28.1], [3.25, 1.92, 29.79], [3.31, 3.8, 6.62], [1.65, 4.76, 8.29], [3.3, 3.8, 9.95], [1.65, 4.76, 13.26], [3.3, 3.81, 14.93], [1.65, 4.76, 16.6], [3.3, 3.81, 19.81], [1.65, 4.76, 21.47], [3.3, 3.81, 23.14], [1.64, 4.72, 26.44], [3.31, 3.79, 28.1], [1.64, 4.72, 29.7], [3.82, 0.92, 43.78], [1.62, 4.73, 43.05], [2.72, 2.82, 42.11], [1.62, 4.73, 40.52], [2.72, 2.83, 39.67], [3.82, 0.92, 38.83], [2.73, 2.8, 37.19], [3.83, 0.91, 36.36], [1.62, 4.73, 35.56], [3.88, 0.84, 33.88], [4.93, 2.82, 33.07], [2.76, 2.73, 32.2], [0.52, 2.82, 43.78], [1.62, 0.92, 43.05], [-0.57, 4.73, 42.11], [1.62, 0.92, 40.52], [-0.58, 4.73, 39.67], [0.52, 2.82, 38.83], [-0.6, 4.73, 37.19], [0.53, 2.84, 36.36], [1.63, 0.92, 35.47], [0.57, 2.9, 33.88], [1.62, 4.73, 32.83], [-0.67, 4.74, 32.2], [3.82, 4.73, 43.78], [4.92, 2.83, 43.05], [6.02, 0.92, 42.11], [4.92, 2.82, 40.52], [6.02, 0.92, 39.67], [3.82, 4.73, 38.83], [6.04, 0.94, 37.19], [3.81, 4.73, 36.36], [4.92, 2.82, 35.48], [3.73, 4.72, 33.88], [1.63, 0.92, 33.08], [-0.52, 0.99, 32.2]], "relaxed_positions_A": [[1.66, 0.95, 6.62], [0.0, 1.9, 8.29], [1.65, 0.95, 9.95], [0.0, 1.9, 13.26], [1.65, 0.95, 14.93], [0.0, 1.9, 16.6], [1.65, 0.95, 19.81], [0.0, 1.9, 21.47], [1.65, 0.95, 23.14], [-0.02, 1.84, 26.41], [1.64, 0.92, 28.09], [-0.05, 1.81, 29.77], [0.01, 3.8, 6.62], [-1.65, 4.76, 8.29], [0.0, 3.8, 9.95], [-1.65, 4.76, 13.26], [0.0, 3.81, 14.93], [-1.65, 4.76, 16.6], [0.0, 3.81, 19.81], [-1.65, 4.76, 21.47], [0.0, 3.81, 23.14], [-1.63, 4.73, 26.41], [0.01, 3.74, 28.07], [-1.59, 4.73, 29.77], [4.96, 0.95, 6.62], [3.3, 1.9, 8.29], [4.95, 0.95, 9.95], [3.3, 1.9, 13.26], [4.95, 0.95, 14.93], [3.3, 1.9, 16.6], [4.95, 0.95, 19.81], [3.3, 1.9, 21.47], [4.95, 0.95, 23.14], [3.27, 1.89, 26.41], [4.9, 0.92, 28.07], [3.25, 1.93, 29.77], [3.31, 3.8, 6.62], [1.65, 4.76, 8.29], [3.3, 3.8, 9.95], [1.65, 4.76, 13.26], [3.3, 3.81, 14.93], [1.65, 4.76, 16.6], [3.3, 3.81, 19.81], [1.65, 4.76, 21.47], [3.3, 3.81, 23.14], [1.64, 4.73, 26.4], [3.31, 3.81, 28.07], [1.64, 4.73, 29.73], [3.83, 0.93, 43.77], [1.63, 4.74, 43.05], [2.73, 2.83, 42.11], [1.63, 4.74, 40.52], [2.73, 2.83, 39.66], [3.83, 0.93, 38.83], [2.73, 2.82, 37.16], [3.83, 0.92, 36.35], [1.63, 4.73, 35.52], [3.85, 0.89, 33.85], [4.93, 2.83, 33.03], [2.74, 2.79, 32.19], [0.53, 2.83, 43.77], [1.63, 0.93, 43.05], [-0.57, 4.74, 42.11], [1.63, 0.93, 40.52], [-0.57, 4.74, 39.66], [0.53, 2.83, 38.83], [-0.58, 4.73, 37.16], [0.53, 2.82, 36.35], [1.63, 0.92, 35.46], [0.55, 2.87, 33.85], [1.63, 4.73, 33.01], [-0.61, 4.74, 32.18], [3.83, 4.74, 43.77], [4.93, 2.83, 43.05], [6.03, 0.93, 42.11], [4.93, 2.83, 40.52], [6.03, 0.93, 39.66], [3.83, 4.74, 38.83], [6.03, 0.93, 37.16], [3.83, 4.73, 36.35], [4.93, 2.82, 35.47], [3.79, 4.72, 33.85], [1.63, 0.92, 33.04], [-0.54, 0.95, 32.18]], "largest_force_eV_per_A": 0.062}, "run_times": ["structure search with the learned potential PET-MAD and D3 (84 atoms): 180 s on 16 vCPUs (AMD EPYC).", "r²SCAN+rVV10 potentials and edges of a bulk crystal in our DFT code (6 atoms): 6 s on 16 vCPUs (AMD EPYC).", "HSE06 band edges of a bulk crystal in our DFT code (6 atoms): 15 s on 16 vCPUs (AMD EPYC).", "r²SCAN+rVV10 relaxation of a slab in our DFT code, 3 runs (36 to 84 atoms): 81 to 375 s each on 16 vCPUs (AMD EPYC, Intel Xeon).", "r²SCAN+rVV10 single point of a slab in our DFT code, 3 runs (36 to 84 atoms): 27 to 291 s each on 16 vCPUs (AMD EPYC, Intel Xeon)."]}